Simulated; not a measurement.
{"subject": "Diffusion of Cu along the coincidence interface of Rh(111) with Si-terminated 3C-SiC(111)", "series": ["Solutes and the host's own atoms diffusing along the coincidence interface of Rh(111) with Si-terminated 3C-SiC(111), in which the moving element changes", "Diffusion of Cu along interfaces of Rh (fcc), in which the liner or cap changes"], "method": "Plane-wave PAW r²SCAN, at a cutoff of 450 eV, with no spin–orbit coupling, zero-point energy, tunnelling or entropy. The periodic cell has 156 sites and one defect, 9.3 Å from its images. Its size is fixed, as are the atoms at its second interface, 15.2 Å away through the Rh and 10.2 Å on the other side. The perfect crystal's cell has 108 sites, and meshes that are about as dense. A learned potential proposed the defect's forms and the hops between them, some of several atoms at once, from 4.5 Å into the Rh, where heights are negative, to 1.0 Å beyond the interface. The guest wasn't tried on the sites of the SiC or inside that, where it may lie lower. An optimiser of ours then relaxed on r²SCAN's forces the forms that might be lowest, and the forms and saddles of the lowest routes, aiming at 0.03 eV/Å, on 6 k-points and with a Gaussian smearing of 0.25 eV. Those runs had no spin. Hops in which atoms pass from site to site in a ring round the cell were left out. Each relaxed hop was traced from end to end, in steps that move no atom by more than about 1 Å, so a short one may have no points but its ends and its top. No frequencies were calculated. Each energy is a single point on 33 k-points, with a search for lower electronic states, extrapolated from a smearing of 0.15 eV. There the program solves a few k-points and interpolates to the rest, and the search's trials take a coarser mesh. The other methods are such single points on r²SCAN's deciding structures, on 33 k-points, scaled to their own volume of Rh: PBEsol (390 eV, lengths × 0.9943) and RPBE (390 eV, lengths × 1.0142). Lengths, charges and moments are r²SCAN's. A route is a chain of hops that carries Cu on without end, at least partly along the named direction, and its migration barrier is its highest point over that defect's lowest form. A guest and its vacancy or extra atom travel together, within about half the cell's width, so routes on which they part are left out. Each activation energy counts from the lowest state in its own cell, so where the interface binds the mover it can have a higher one than the crystal and still carry more. An activation energy adds the cost of forming that defect from the lowest state of Cu in the same cell, with the host's atoms taken from or given to the perfect crystal.", "known_errors": "In random cases without a gap, a second search, twice as hard and on another potential, changed the easiest direction's value by 0.03 eV on average (2% of the mean value), and by over 0.1 eV in 4 of 32, and the other direction's by 0.02 eV on average (1% of the mean value), and by over 0.1 eV in 3 of 32. In tests, mostly of metals' grain boundaries, a new search in a cell of about twice the area changed the easiest direction's value by 0.15 eV on average (8% of the mean value), and by over 0.1 eV in 7 of 12, and the other direction's by 0.13 eV on average (6% of the mean value), and by over 0.1 eV in 3 of 11. One ordered boundary or interface at 0 K isn't a real one, which is more disordered and has many routes.", "lab_check": "This sort missed its lab check, of activation energies along wires' interfaces. Differences between liners or caps were off by 0.39 eV, or 128% of their measured size. Real liners and caps are often amorphous, and ours are crystals.", "clean_interface": {"method": "r²SCAN", "surface_cells_of_wire_and_partner": [4, 3], "angle_between_their_shortest_lattice_vectors_deg": 30.0, "wire_strain_percent": 0, "partner_principal_strains_percent": [0.7, 0.7], "wire_thickness_A": 15.2, "partner_thickness_A": 10.2, "wire_atoms_in_a_full_layer": 12, "wire_atoms_added_at_the_interface": 0, "wires_outer_layers": [{"atoms": 12, "spacing_from_the_partners_first_layer_A": 2.18}], "pairs_across_the_interface": {"Rh-C": {"shortest_A": 2.6, "within_2.62_A": {"pairs_per_nm2": 4.0, "mean_A": 2.6}}, "Rh-Si": {"shortest_A": 2.37, "within_3.04_A": {"pairs_per_nm2": 24.0, "mean_A": 2.56}}}, "work_of_separation_J_m2": 4.39, "work_of_parting_one_layer_within_the_wire_J_m2": 3.78, "found_by": "learned potentials' searches over translations and the number of the wire's atoms, with the lowest forms relaxed in r²SCAN. The orientation and termination were chosen, and the interface was kept sharp."}, "doubts": ["Some of these results are doubtful; see the notes after them."], "in_the_perfect_crystal": [{"defect": "Cu on a site", "searched": {"PET-MAD": {"starts": 5, "forms": 1}, "r²SCAN": {"forms": 1}}, "forms": [{"form": "A", "Cu": {"neighbours_A": {"Rh": [2.68, 2.68, 2.68, 2.68, 2.68, 2.68, 2.68, 2.68, 2.68, 2.68, 2.68, 2.68]}, "next_atom_beyond_those_A": 3.79, "Voronoi_volume_A3": 13.6, "from_the_nearest_Rh_site_A": 0.0, "Bader_charge_e": 0.24}, "over_the_lowest_form_eV": {"r²SCAN": 0.0}}], "lowest_form_over_the_lowest_state_of_Cu_here_eV": {"r²SCAN": 0.0, "PBEsol": 0.0, "RPBE": 0.0}}, {"defect": "Cu in place of Rh, with one Rh vacancy", "searched": {"PET-MAD": {"starts": 20, "forms": 4, "paths": 6}, "r²SCAN": {"forms": 4, "paths": 2}}, "forms": [{"form": "A", "Cu": {"neighbours_A": {"Rh": [2.67, 2.67, 2.68, 2.68, 2.68, 2.68, 2.68, 2.68, 2.69, 2.69, 2.7, 2.7]}, "next_atom_beyond_those_A": 3.79, "Voronoi_volume_A3": 13.6, "from_the_nearest_Rh_site_A": 0.01, "Bader_charge_e": 0.23}, "emptiest_Rh_site_before_it_was_emptied": {"neighbours_A": {"Rh": [2.69, 2.69, 2.69, 2.69, 2.69, 2.69, 2.69, 2.69, 2.69, 2.69, 2.69, 2.69]}, "next_atom_beyond_those_A": 3.8, "Voronoi_volume_A3": 13.7}, "nearest_atom_to_that_site_now_A": 2.64, "Cu_to_that_A": 4.65, "over_the_lowest_form_eV": {"r²SCAN": 0.0}}, {"form": "B", "Cu": {"neighbours_A": {"Rh": [2.67, 2.67, 2.68, 2.68, 2.68, 2.68, 2.68, 2.68, 2.68, 2.68, 2.7, 2.72]}, "next_atom_beyond_those_A": 3.79, "Voronoi_volume_A3": 13.7, "from_the_nearest_Rh_site_A": 0.01, "Bader_charge_e": 0.25}, "emptiest_Rh_site_before_it_was_emptied": {"neighbours_A": {"Rh": [2.69, 2.69, 2.69, 2.69, 2.69, 2.69, 2.69, 2.69, 2.69, 2.69, 2.69, 2.69]}, "next_atom_beyond_those_A": 3.8, "Voronoi_volume_A3": 13.7}, "nearest_atom_to_that_site_now_A": 2.64, "Cu_to_that_A": 5.37, "over_the_lowest_form_eV": {"r²SCAN": 0.02}}, {"form": "C", "Cu": {"neighbours_A": {"Rh": [2.64, 2.64, 2.64, 2.64, 2.67, 2.67, 2.7, 2.7, 2.7, 2.7, 2.73]}, "next_atom_beyond_those_A": 3.72, "Voronoi_volume_A3": 14.6, "from_the_nearest_Rh_site_A": 0.05, "Bader_charge_e": 0.23}, "emptiest_Rh_site_before_it_was_emptied": {"neighbours_A": {"Rh": [2.69, 2.69, 2.69, 2.69, 2.69, 2.69, 2.69, 2.69, 2.69, 2.69, 2.69, 2.69]}, "next_atom_beyond_those_A": 3.8, "Voronoi_volume_A3": 13.7}, "nearest_atom_to_that_site_now_A": 2.64, "Cu_to_that_A": 2.64, "over_the_lowest_form_eV": {"r²SCAN": 0.03}}, {"form": "D", "Cu": {"neighbours_A": {"Rh": [2.67, 2.67, 2.67, 2.67, 2.68, 2.68, 2.68, 2.68, 2.69, 2.69, 2.69, 2.69]}, "next_atom_beyond_those_A": 3.78, "Voronoi_volume_A3": 13.6, "from_the_nearest_Rh_site_A": 0.01, "Bader_charge_e": 0.23}, "emptiest_Rh_site_before_it_was_emptied": {"neighbours_A": {"Rh": [2.69, 2.69, 2.69, 2.69, 2.69, 2.69, 2.69, 2.69, 2.69, 2.69, 2.69, 2.69]}, "next_atom_beyond_those_A": 3.8, "Voronoi_volume_A3": 13.7}, "nearest_atom_to_that_site_now_A": 2.64, "Cu_to_that_A": 3.79, "over_the_lowest_form_eV": {"r²SCAN": 0.09}}], "lowest_form_over_the_lowest_state_of_Cu_here_eV": {"r²SCAN": 1.79, "PBEsol": 2.02, "RPBE": 1.67}, "main_hops": [{"hop": 1, "between_forms": ["C", "C"], "atoms_that_move_A": [["Cu", 2.58]], "Cu_at_the_top": {"neighbours_A": {"Rh": [2.41, 2.41, 2.41, 2.42]}, "next_atom_beyond_those_A": 2.93, "Voronoi_volume_A3": 16.9, "Bader_charge_e": 0.28}, "top_over_its_two_ends_eV": {"r²SCAN": [0.89, 0.89]}, "top_over_the_lowest_form_eV": {"r²SCAN": 0.92}}, {"hop": 2, "between_forms": ["C", "C"], "atoms_that_move_A": [["Rh", 2.62]], "Rh_at_the_top": {"neighbours_A": {"Cu": [2.42], "Rh": [2.43, 2.47, 2.5, 2.83, 2.83, 2.99, 2.99]}, "next_atom_beyond_those_A": 3.45, "Voronoi_volume_A3": 17.1, "Bader_charge_e": 0.04}, "top_over_its_two_ends_eV": {"r²SCAN": [1.63, 1.63]}, "top_over_the_lowest_form_eV": {"r²SCAN": 1.65}}], "lowest_route_in_any_direction": {"hops_in_a_repeat": 4, "repeat_A": 2.69, "highest_hop": 2, "migration_barrier_eV": {"r²SCAN": 1.65, "PBEsol": 1.76, "RPBE": 1.54}}}, {"defect": "Cu as an interstitial, or on a site beside an interstitial Rh atom", "not_calculated": "The learned potential put this defect's forms, and any routes that it found, over 1 eV above another's."}], "at_the_interface": [{"defect": "Cu on a site", "searched": {"PET-MAD": {"starts": 20, "forms": 4}, "r²SCAN": {"forms": 4}}, "forms": [{"form": "A", "Cu": {"height_A": -1.1, "neighbours_A": {"Rh": [2.62, 2.62, 2.62, 2.7, 2.7, 2.7, 2.7, 2.7, 2.7], "C": [2.78], "Si": [2.86, 2.86, 2.86]}, "next_atom_beyond_those_A": 3.81, "Voronoi_volume_A3": 14.0, "from_the_nearest_Rh_site_A": 0.14, "Bader_charge_e": 0.24}, "over_the_lowest_form_eV": {"r²SCAN": 0.0}}, {"form": "B", "Cu": {"height_A": -3.34, "neighbours_A": {"Rh": [2.64, 2.64, 2.64, 2.67, 2.67, 2.67, 2.67, 2.67, 2.67, 2.69, 2.7, 2.7]}, "next_atom_beyond_those_A": 3.75, "Voronoi_volume_A3": 13.4, "from_the_nearest_Rh_site_A": 0.02, "Bader_charge_e": 0.24}, "over_the_lowest_form_eV": {"r²SCAN": 0.09}}], "lowest_form_over_the_lowest_state_of_Cu_here_eV": {"r²SCAN": 0.0, "PBEsol": 0.0, "RPBE": 0.0}}, {"defect": "Cu in place of Rh, with one Rh vacancy", "searched": {"PET-MAD": {"starts": 96, "forms": 64, "paths": 232}, "r²SCAN": {"forms": 21, "paths": 6, "further_tops_looked_at": 5}}, "forms": [{"form": "A", "Cu": {"height_A": -1.15, "neighbours_A": {"Si": [2.45], "Rh": [2.59, 2.61, 2.64, 2.65, 2.67, 2.68, 2.7, 2.74, 2.75]}, "next_atom_beyond_those_A": 3.23, "Voronoi_volume_A3": 14.1, "from_the_nearest_Rh_site_A": 0.08, "Bader_charge_e": 0.11}, "emptiest_Rh_site_before_it_was_emptied": {"height_A": -0.96, "neighbours_A": {"C": [2.6], "Rh": [2.67, 2.67, 2.67, 2.71, 2.71, 2.71, 2.79, 2.79, 2.79], "Si": [2.76, 2.76, 2.76]}, "next_atom_beyond_those_A": 3.9, "Voronoi_volume_A3": 14.1}, "nearest_atom_to_that_site_now_A": 2.57, "Cu_to_that_A": 4.66, "over_the_lowest_form_eV": {"r²SCAN": 0.0}}, {"form": "B", "Cu": {"height_A": -1.1, "neighbours_A": {"Rh": [2.62, 2.62, 2.62, 2.7, 2.7, 2.7, 2.75, 2.75, 2.76], "C": [2.78], "Si": [2.87, 2.87, 2.87]}, "next_atom_beyond_those_A": 3.8, "Voronoi_volume_A3": 14.3, "from_the_nearest_Rh_site_A": 0.14, "Bader_charge_e": 0.27}, "emptiest_Rh_site_before_it_was_emptied": {"height_A": -0.96, "neighbours_A": {"C": [2.6], "Rh": [2.67, 2.67, 2.67, 2.71, 2.71, 2.71, 2.79, 2.79, 2.79], "Si": [2.76, 2.76, 2.76]}, "next_atom_beyond_those_A": 3.9, "Voronoi_volume_A3": 14.1}, "nearest_atom_to_that_site_now_A": 2.61, "Cu_to_that_A": 5.37, "over_the_lowest_form_eV": {"r²SCAN": 0.02}}, {"form": "C", "Cu": {"height_A": -1.11, "neighbours_A": {"Rh": [2.61, 2.62, 2.64, 2.68, 2.7, 2.7, 2.7, 2.71, 2.76], "C": [2.78], "Si": [2.85, 2.85, 2.89]}, "next_atom_beyond_those_A": 3.78, "Voronoi_volume_A3": 14.1, "from_the_nearest_Rh_site_A": 0.15, "Bader_charge_e": 0.24}, "emptiest_Rh_site_before_it_was_emptied": {"height_A": -3.29, "neighbours_A": {"Rh": [2.65, 2.66, 2.66, 2.68, 2.68, 2.69, 2.69, 2.69, 2.7, 2.71, 2.71, 2.79]}, "next_atom_beyond_those_A": 3.77, "Voronoi_volume_A3": 13.8}, "nearest_atom_to_that_site_now_A": 2.54, "Cu_to_that_A": 4.62, "over_the_lowest_form_eV": {"r²SCAN": 0.06}}, {"form": "D", "Cu": {"height_A": -1.15, "neighbours_A": {"Si": [2.44], "Rh": [2.62, 2.63, 2.64, 2.64, 2.65, 2.67, 2.72, 2.73]}, "next_atom_beyond_those_A": 3.2, "Voronoi_volume_A3": 15.2, "from_the_nearest_Rh_site_A": 0.09, "Bader_charge_e": 0.1}, "emptiest_Rh_site_before_it_was_emptied": {"height_A": -0.96, "neighbours_A": {"C": [2.6], "Rh": [2.67, 2.67, 2.67, 2.71, 2.71, 2.71, 2.79, 2.79, 2.79], "Si": [2.76, 2.76, 2.76]}, "next_atom_beyond_those_A": 3.9, "Voronoi_volume_A3": 14.1}, "nearest_atom_to_that_site_now_A": 2.6, "Cu_to_that_A": 2.62, "over_the_lowest_form_eV": {"r²SCAN": 0.09}}, {"form": "E", "Cu": {"height_A": -1.16, "neighbours_A": {"Si": [2.41], "Rh": [2.59, 2.59, 2.62, 2.62, 2.63, 2.68, 2.7, 2.74]}, "next_atom_beyond_those_A": 3.2, "Voronoi_volume_A3": 14.8, "from_the_nearest_Rh_site_A": 0.07, "Bader_charge_e": 0.09}, "emptiest_Rh_site_before_it_was_emptied": {"height_A": -1.13, "neighbours_A": {"Si": [2.37], "Rh": [2.65, 2.67, 2.68, 2.68, 2.68, 2.69, 2.69, 2.69, 2.71]}, "next_atom_beyond_those_A": 3.26, "Voronoi_volume_A3": 14.1}, "nearest_atom_to_that_site_now_A": 2.38, "Cu_to_that_A": 2.62, "over_the_lowest_form_eV": {"r²SCAN": 0.14}}, {"form": "F", "Cu": {"height_A": -1.1, "neighbours_A": {"Rh": [2.62, 2.63, 2.66, 2.66, 2.68, 2.68, 2.72, 2.72], "C": [2.76], "Si": [2.83, 2.84, 2.86]}, "next_atom_beyond_those_A": 3.77, "Voronoi_volume_A3": 15.3, "from_the_nearest_Rh_site_A": 0.14, "Bader_charge_e": 0.23}, "emptiest_Rh_site_before_it_was_emptied": {"height_A": -1.13, "neighbours_A": {"Si": [2.37], "Rh": [2.65, 2.67, 2.68, 2.68, 2.68, 2.69, 2.69, 2.69, 2.71]}, "next_atom_beyond_those_A": 3.26, "Voronoi_volume_A3": 14.1}, "nearest_atom_to_that_site_now_A": 2.39, "Cu_to_that_A": 2.74, "over_the_lowest_form_eV": {"r²SCAN": 0.15}}], "main_hops": [{"hop": 1, "between_forms": ["D", "F"], "atoms_that_move_A": [["Cu", 2.65]], "Cu_at_the_top": {"height_A": -1.0, "neighbours_A": {"Rh": [2.38, 2.43, 2.48], "Si": [2.59, 2.65]}, "next_atom_beyond_those_A": 2.96, "Voronoi_volume_A3": 17.4, "Bader_charge_e": 0.2}, "top_over_its_two_ends_eV": {"r²SCAN": [0.93, 0.88]}, "top_over_the_lowest_form_eV": {"r²SCAN": 1.03}}, {"hop": 2, "between_forms": ["D", "E"], "atoms_that_move_A": [["Rh", 2.4]], "Rh_at_the_top": {"height_A": -1.17, "neighbours_A": {"Si": [2.32], "Cu": [2.37], "Rh": [2.5, 2.58, 2.76, 2.83]}, "next_atom_beyond_those_A": 3.21, "Voronoi_volume_A3": 17.5, "Bader_charge_e": -0.44, "moment_muB": 0.41}, "top_over_its_two_ends_eV": {"r²SCAN": [1.37, 1.33]}, "top_over_the_lowest_form_eV": {"r²SCAN": 1.46}}], "lowest_route_along_[-101]": {"hops_in_a_repeat": 8, "repeat_A": {"[-101]": 2.69, "[1-21]": 4.65}, "highest_hop": 2, "migration_barrier_eV": {"r²SCAN": 1.46, "PBEsol": 1.56, "RPBE": 1.37}}, "lowest_route_along_[1-21]": {"hops_in_a_repeat": 8, "repeat_A": {"[-101]": 2.69, "[1-21]": 4.65}, "highest_hop": 2, "migration_barrier_eV": {"r²SCAN": 1.46, "PBEsol": 1.56, "RPBE": 1.37}}}, {"defect": "Cu as an interstitial, or on a site beside an interstitial Rh atom", "searched": {"PET-MAD": {"starts": 136, "forms": 37, "paths": 723}, "r²SCAN": {"forms": 6, "paths": 8, "further_tops_looked_at": 3}}, "forms": [{"form": "A", "Cu": {"height_A": 0.8, "neighbours_A": {"C": [1.97, 2.01, 2.39], "Si": [2.08, 2.17, 2.24], "Rh": [2.44]}, "next_atom_beyond_those_A": 2.53, "Voronoi_volume_A3": 9.8, "from_the_nearest_Rh_site_A": 2.27, "Bader_charge_e": 0.01}, "host_atoms_well_off_their_sites": 1, "over_the_lowest_form_eV": {"r²SCAN": 0.0}}, {"form": "B", "Cu": {"height_A": 0.81, "neighbours_A": {"C": [1.97, 2.01, 2.36], "Si": [2.08, 2.17, 2.24], "Rh": [2.44]}, "next_atom_beyond_those_A": 2.54, "Voronoi_volume_A3": 9.8, "from_the_nearest_Rh_site_A": 2.27, "Bader_charge_e": 0.02}, "host_atoms_well_off_their_sites": 1, "over_the_lowest_form_eV": {"r²SCAN": 0.06}}, {"form": "C", "Cu": {"height_A": 0.32, "neighbours_A": {"C": [1.8], "Si": [2.12, 2.23, 2.31], "Rh": [2.24, 2.33, 2.5]}, "next_atom_beyond_those_A": 3.04, "Voronoi_volume_A3": 10.8, "from_the_nearest_Rh_site_A": 1.93, "Bader_charge_e": -0.22}, "over_the_lowest_form_eV": {"r²SCAN": 0.41}}], "lowest_form_over_the_lowest_state_of_Cu_here_eV": {"r²SCAN": 3.38, "PBEsol": 3.27, "RPBE": 3.1}, "main_hops": [{"hop": 1, "between_forms": ["C", "C"], "atoms_that_move_A": [["Cu", 0.72]], "Cu_at_the_top": {"height_A": 0.19, "neighbours_A": {"C": [1.79], "Si": [2.13, 2.2, 2.22], "Rh": [2.25, 2.29, 2.34]}, "next_atom_beyond_those_A": 3.19, "Voronoi_volume_A3": 10.3, "Bader_charge_e": -0.3}, "top_over_its_two_ends_eV": {"r²SCAN": [0.14, 0.14]}, "top_over_the_lowest_form_eV": {"r²SCAN": 0.55}}, {"hop": 2, "between_forms": ["one that isn't listed", "A"], "atoms_that_move_A": [["Cu", 1.44]], "Cu_at_the_top": {"height_A": 0.44, "neighbours_A": {"C": [1.85], "Si": [2.06, 2.17], "Rh": [2.3, 2.33]}, "next_atom_beyond_those_A": 2.61, "Voronoi_volume_A3": 10.7, "Bader_charge_e": -0.17}, "top_over_the_lowest_form_eV": {"r²SCAN": 0.59}}, {"hop": 3, "between_forms": ["B", "C"], "atoms_that_move_A": [["Cu", 1.38]], "Cu_at_the_top": {"height_A": 0.41, "neighbours_A": {"C": [1.86], "Si": [2.06, 2.18], "Rh": [2.3, 2.32]}, "next_atom_beyond_those_A": 2.63, "Voronoi_volume_A3": 10.7, "Bader_charge_e": -0.18}, "top_over_its_two_ends_eV": {"r²SCAN": [0.54, 0.19]}, "top_over_the_lowest_form_eV": {"r²SCAN": 0.6}}], "lowest_route_along_[-101]": {"hops_in_a_repeat": 9, "repeat_A": {"[-101]": 2.69, "[1-21]": 4.66}, "highest_hop": 3, "migration_barrier_eV": {"r²SCAN": 0.6, "PBEsol": 0.74, "RPBE": 0.51}}, "lowest_route_along_[1-21]": {"hops_in_a_repeat": 9, "repeat_A": {"[-101]": 2.69, "[1-21]": 4.66}, "highest_hop": 3, "migration_barrier_eV": {"r²SCAN": 0.6, "PBEsol": 0.74, "RPBE": 0.51}}}], "result": {"in the perfect crystal": {"carried_in_r²SCAN_by": "Cu in place of Rh, with one Rh vacancy", "activation_energy_eV": {"r²SCAN": 3.44, "PBEsol": 3.78, "RPBE": 3.21}}, "along [-101]": {"carried_in_r²SCAN_by": "Cu in place of Rh, with one Rh vacancy", "activation_energy_eV": {"r²SCAN": 2.99, "PBEsol": 3.27, "RPBE": 2.81}}, "along [1-21]": {"carried_in_r²SCAN_by": "Cu in place of Rh, with one Rh vacancy", "activation_energy_eV": {"r²SCAN": 2.99, "PBEsol": 3.27, "RPBE": 2.81}}, "segregation_energy_eV_negative_if_bound": {"r²SCAN": -0.23, "PBEsol": -0.2, "RPBE": -0.22}, "easiest_top_over_the_lowest_state_in_the_perfect_crystal_eV": {"r²SCAN": 2.75, "PBEsol": 3.07, "RPBE": 2.59}, "easiest_direction_less_the_perfect_crystal_eV": {"r²SCAN": -0.45, "PBEsol": -0.51, "RPBE": -0.4}, "agreement": "The methods agree on the sign. In r²SCAN, PBEsol and RPBE the activation energy is lower along the interface. They span 0.11 eV, or 22% of the largest.", "with_the_segregation_energy_counted": {"about": "That difference plus the segregation energy is the change in the activation energy of the flux of Cu, while it's dilute and in equilibrium with the perfect crystal. A strongly bound one soon fills its sites, and then gains less.", "easiest_direction_less_the_perfect_crystal_eV": {"r²SCAN": -0.69, "PBEsol": -0.71, "RPBE": -0.62}, "agreement": "The methods agree on the sign. In r²SCAN, PBEsol and RPBE that flux has a lower activation energy along the interface. They span 0.09 eV, or 13% of the largest."}, "log10_rates": {"about": "The common logarithm of (kT/h) exp(−E/kT), per second, with that activation energy as E. The prefactor is assumed, and entropies and correlation are left out, so it may be off by a few powers of ten.", "at_100_C": {"easiest direction": {"r²SCAN": -27.5, "PBEsol": -31.3, "RPBE": -25.1, "spread": 6.2}, "perfect crystal": {"r²SCAN": -33.6, "PBEsol": -38.2, "RPBE": -30.5, "spread": 7.7}}, "at_400_C": {"easiest direction": {"r²SCAN": -9.2, "PBEsol": -11.3, "RPBE": -7.9, "spread": 3.4}, "perfect crystal": {"r²SCAN": -12.6, "PBEsol": -15.2, "RPBE": -10.9, "spread": 4.3}}}}, "structures": {"of": "Cu in place of Rh, with one Rh vacancy, at the interface, relaxed in r²SCAN", "cell_A": [[8.0618, 4.6545, 0.0], [-8.0618, 4.6545, 0.0], [0.0, 0.0, 25.4217]], "interface_at_z_A": 12.71, "symbols": "Si Si Si C C C Si Si Si C C C Si Si Si C C C Rh Rh Rh Rh Rh Rh Rh Rh Rh Rh Rh Rh Si Si Si C C C Si Si Si C C C Si Si Si C C C Si Si Si C C C Si Si Si C C C Si Si Si C C C Si Si Si C C C Si Si Si C C C Si Si Si C C C Rh Rh Rh Rh Rh Rh Rh Rh Rh Rh Rh Rh Rh Rh Rh Rh Rh Rh Rh Rh Rh Rh Rh Rh Rh Rh Rh Rh Rh Rh Rh Rh Rh Rh Rh Rh Rh Rh Rh Rh Rh Rh Rh Rh Rh Rh Rh Rh Rh Rh Rh Rh Rh Rh Rh Rh Rh Rh Rh Rh Rh Rh Rh Rh Rh Rh Rh Rh Rh Rh Cu", "lowest_form_A": [[2.69, 1.55, 21.38], [2.68, 4.65, 21.38], [-0.0, 3.11, 21.38], [3.58, 3.1, 22.02], [0.89, 1.55, 22.0], [0.89, 4.65, 21.87], [-0.0, 6.2, 21.38], [-0.01, 9.3, 21.38], [-2.69, 7.76, 21.38], [0.89, 7.76, 22.02], [-1.8, 6.2, 22.0], [-1.8, 9.31, 21.87], [5.37, 6.2, 21.38], [5.37, 9.3, 21.38], [2.68, 7.76, 21.38], [6.27, 7.76, 22.02], [3.58, 6.2, 22.0], [3.58, 9.31, 21.87], [0.89, 4.65, 23.93], [2.23, 2.31, 23.86], [-0.44, 2.33, 23.86], [0.88, 0.01, 23.86], [-1.8, 9.31, 23.93], [-0.46, 6.97, 23.86], [-3.12, 6.98, 23.86], [-1.8, 4.66, 23.86], [3.58, 9.31, 23.93], [4.92, 6.97, 23.86], [2.25, 6.98, 23.86], [3.57, 4.66, 23.86], [2.68, 1.55, 13.82], [-2.62, 4.64, 13.82], [-0.03, 3.05, 13.79], [3.58, 3.08, 14.47], [0.91, 1.54, 14.47], [0.9, 4.65, 14.33], [0.9, 4.65, 16.31], [3.58, 3.09, 16.35], [0.9, 1.54, 16.35], [4.47, 1.53, 16.96], [-0.88, 4.65, 16.96], [1.79, 3.11, 16.95], [1.78, 3.11, 18.85], [4.47, 1.54, 18.86], [-0.89, 4.65, 18.86], [-2.67, 4.65, 19.47], [-0.01, 3.09, 19.47], [2.68, 1.56, 19.47], [-0.03, 6.26, 13.8], [-5.32, 9.3, 13.8], [-2.69, 7.72, 13.78], [0.89, 7.76, 14.5], [-1.79, 6.2, 14.5], [-1.79, 9.3, 14.36], [-1.79, 9.3, 16.3], [0.89, 7.75, 16.36], [-1.79, 6.2, 16.36], [1.78, 6.19, 16.96], [-3.57, 9.3, 16.96], [-0.9, 7.76, 16.97], [-0.9, 7.76, 18.86], [1.78, 6.19, 18.86], [-3.58, 9.3, 18.86], [-5.36, 9.3, 19.47], [-2.7, 7.74, 19.47], [-0.01, 6.21, 19.47], [5.36, 6.22, 13.78], [0.03, 9.3, 13.78], [2.66, 7.69, 13.82], [6.28, 7.74, 14.5], [3.59, 6.19, 14.5], [3.6, 9.28, 14.36], [3.59, 9.3, 16.32], [6.27, 7.75, 16.36], [3.58, 6.19, 16.36], [7.17, 6.19, 16.96], [1.8, 9.3, 16.96], [4.48, 7.76, 16.96], [4.47, 7.76, 18.86], [7.16, 6.19, 18.86], [1.8, 9.3, 18.86], [0.01, 9.3, 19.47], [2.68, 7.74, 19.47], [5.37, 6.21, 19.47], [2.25, 3.88, 0.66], [3.57, 1.57, 0.66], [0.89, 1.56, 0.6], [-0.46, 3.87, 0.66], [3.57, 3.11, 2.86], [4.92, 0.79, 2.83], [2.23, 0.79, 2.83], [0.89, 3.11, 2.83], [-0.46, 2.34, 5.04], [-1.8, 4.67, 5.05], [0.88, 4.67, 5.04], [2.22, 2.34, 5.05], [0.89, 1.57, 7.25], [-0.46, 3.9, 7.24], [2.22, 3.89, 7.24], [3.58, 1.57, 7.24], [2.26, 0.8, 9.45], [0.88, 3.13, 9.45], [3.57, 3.13, 9.4], [4.9, 0.79, 9.44], [0.89, 4.66, 11.82], [-0.49, 2.32, 11.58], [-1.85, 4.68, 11.59], [-0.44, 8.53, 0.66], [0.88, 6.22, 0.66], [-1.8, 6.21, 0.6], [-3.15, 8.53, 0.66], [0.89, 7.77, 2.86], [2.23, 5.44, 2.84], [-0.46, 5.44, 2.83], [-1.8, 7.76, 2.83], [-3.15, 6.99, 5.04], [-4.49, 9.32, 5.04], [-1.81, 9.32, 5.04], [-0.46, 7.0, 5.04], [-1.8, 6.22, 7.25], [-3.15, 8.56, 7.22], [-0.46, 8.54, 7.22], [0.89, 6.22, 7.24], [-0.45, 5.45, 9.45], [-1.81, 7.81, 9.42], [0.88, 7.78, 9.4], [2.22, 5.44, 9.45], [-0.47, 7.02, 11.59], [-3.12, 7.1, 11.57], [-4.47, 9.33, 11.58], [4.93, 8.54, 0.66], [6.26, 6.22, 0.66], [3.58, 6.21, 0.6], [2.22, 8.53, 0.66], [6.26, 7.76, 2.86], [7.6, 5.44, 2.83], [4.92, 5.44, 2.83], [3.57, 7.76, 2.83], [2.23, 6.99, 5.05], [0.89, 9.32, 5.03], [3.57, 9.32, 5.04], [4.91, 7.0, 5.04], [3.57, 6.22, 7.24], [2.22, 8.56, 7.23], [4.9, 8.54, 7.24], [6.26, 6.22, 7.22], [4.95, 5.45, 9.43], [3.55, 7.79, 9.43], [6.25, 7.78, 9.4], [7.58, 5.43, 9.41], [3.49, 9.46, 11.9], [4.94, 6.95, 11.58], [2.23, 7.05, 11.59], [0.77, 9.34, 11.57], [2.21, 2.38, 11.56]], "top_of_the_easiest_route_A": [[2.69, 1.55, 21.38], [2.68, 4.65, 21.38], [-0.0, 3.11, 21.38], [3.58, 3.1, 22.02], [0.89, 1.55, 22.0], [0.89, 4.65, 21.87], [0.0, 6.2, 21.38], [-0.01, 9.3, 21.38], [-2.69, 7.76, 21.38], [0.89, 7.76, 22.02], [-1.8, 6.2, 22.0], [-1.8, 9.31, 21.87], [5.37, 6.2, 21.38], [5.37, 9.3, 21.38], [2.68, 7.76, 21.38], [6.27, 7.76, 22.02], [3.58, 6.2, 22.0], [3.58, 9.31, 21.87], [0.89, 4.65, 23.93], [2.23, 2.31, 23.86], [-0.44, 2.33, 23.86], [0.88, 0.01, 23.86], [-1.8, 9.31, 23.93], [-0.46, 6.97, 23.86], [-3.12, 6.98, 23.86], [-1.8, 4.66, 23.86], [3.58, 9.31, 23.93], [4.92, 6.97, 23.86], [2.25, 6.98, 23.86], [3.57, 4.66, 23.86], [2.69, 1.56, 13.81], [-2.61, 4.64, 13.82], [-0.01, 3.08, 13.8], [3.58, 3.1, 14.46], [0.92, 1.55, 14.48], [0.87, 4.66, 14.42], [0.89, 4.65, 16.33], [3.58, 3.1, 16.35], [0.9, 1.55, 16.36], [4.47, 1.54, 16.96], [-0.89, 4.65, 16.98], [1.79, 3.11, 16.97], [1.79, 3.1, 18.86], [4.47, 1.54, 18.86], [-0.89, 4.65, 18.87], [-2.68, 4.65, 19.48], [-0.01, 3.09, 19.47], [2.68, 1.56, 19.48], [-0.02, 6.23, 13.8], [-5.38, 9.31, 13.81], [-2.7, 7.7, 13.8], [0.9, 7.75, 14.5], [-1.79, 6.2, 14.51], [-1.78, 9.3, 14.34], [-1.79, 9.3, 16.31], [0.9, 7.75, 16.36], [-1.79, 6.2, 16.37], [1.79, 6.19, 16.97], [-3.57, 9.3, 16.95], [-0.9, 7.76, 16.96], [-0.9, 7.76, 18.86], [1.79, 6.2, 18.86], [-3.58, 9.3, 18.85], [-5.36, 9.3, 19.47], [-2.7, 7.74, 19.47], [-0.01, 6.22, 19.48], [5.36, 6.25, 13.8], [0.07, 9.3, 13.8], [2.66, 7.69, 13.79], [6.28, 7.75, 14.51], [3.59, 6.18, 14.47], [3.6, 9.28, 14.36], [3.58, 9.3, 16.32], [6.27, 7.75, 16.37], [3.58, 6.19, 16.35], [7.17, 6.19, 16.96], [1.8, 9.3, 16.96], [4.47, 7.75, 16.96], [4.47, 7.76, 18.86], [7.16, 6.19, 18.86], [1.8, 9.3, 18.86], [0.01, 9.3, 19.47], [2.68, 7.74, 19.48], [5.37, 6.21, 19.47], [2.25, 3.88, 0.66], [3.57, 1.57, 0.66], [0.89, 1.56, 0.6], [-0.46, 3.87, 0.66], [3.57, 3.11, 2.86], [4.92, 0.79, 2.83], [2.23, 0.78, 2.83], [0.89, 3.11, 2.83], [-0.46, 2.33, 5.05], [-1.8, 4.66, 5.04], [0.88, 4.66, 5.03], [2.23, 2.34, 5.03], [0.88, 1.56, 7.25], [-0.46, 3.9, 7.23], [2.22, 3.88, 7.2], [3.57, 1.57, 7.25], [2.24, 0.76, 9.41], [0.9, 3.14, 9.43], [3.54, 3.15, 9.44], [4.89, 0.79, 9.45], [-0.38, 2.45, 11.59], [-1.82, 4.68, 11.59], [-0.44, 8.54, 0.66], [0.88, 6.22, 0.66], [-1.8, 6.21, 0.6], [-3.15, 8.53, 0.66], [0.88, 7.76, 2.86], [2.23, 5.44, 2.82], [-0.46, 5.44, 2.83], [-1.8, 7.77, 2.83], [-3.14, 6.99, 5.04], [-4.48, 9.32, 5.03], [-1.81, 9.32, 5.04], [-0.47, 7.0, 5.03], [-1.81, 6.22, 7.24], [-3.16, 8.56, 7.25], [-0.48, 8.55, 7.23], [0.88, 6.22, 7.19], [-0.44, 5.45, 9.41], [-1.83, 7.8, 9.45], [0.86, 7.76, 9.38], [2.22, 5.51, 9.29], [-1.78, 9.33, 11.77], [-0.42, 6.91, 11.59], [-3.17, 7.05, 11.59], [-5.79, 9.08, 11.54], [4.93, 8.54, 0.66], [6.26, 6.22, 0.66], [3.58, 6.21, 0.6], [2.22, 8.53, 0.66], [6.27, 7.77, 2.86], [7.6, 5.44, 2.84], [4.92, 5.44, 2.83], [3.58, 7.76, 2.83], [2.23, 7.0, 5.02], [0.88, 9.33, 5.04], [3.58, 9.32, 5.04], [4.92, 7.0, 5.04], [3.59, 6.23, 7.21], [2.23, 8.54, 7.21], [4.91, 8.55, 7.24], [6.26, 6.21, 7.25], [4.9, 5.44, 9.48], [3.58, 7.78, 9.45], [6.28, 7.79, 9.4], [7.6, 5.44, 9.46], [3.58, 9.3, 11.88], [4.96, 6.98, 11.58], [2.23, 7.0, 11.56], [0.84, 9.25, 11.58], [2.2, 2.06, 11.57]]}, "notes_on_the_results": {"doubts": ["For Cu as an interstitial, or on a site beside an interstitial Rh atom, at the interface: in this narrow cell its displaced atoms can form a row that closes on its own image, which is no lone defect. Such forms were set aside, with the hops whose proposed paths pass them, though one such form lies 0.47 eV lower in r²SCAN, at the relaxations' settings. "]}, "run_times": ["search for forms and paths on the learned potential PET-MAD, 21 runs (107 to 157 atoms): 2 to 1,201 s each on 8 vCPUs (AMD EPYC, Intel Xeon).", "search for forms and paths on the learned potential PET-MAD, 3 runs (155 to 157 atoms): 694 to 5,571 s each on 16 vCPUs (AMD EPYC, Intel Xeon).", "force constants on the learned potential PET-MAD, from which DFT's optimiser starts, 17 runs (155 to 157 atoms): 54 to 368 s each on 8 vCPUs (AMD EPYC, Intel Xeon).", "r²SCAN relaxations of forms, paths and saddles in the DFT code, 23 runs (155 to 157 atoms): 9 to 101 s each on one H100.", "r²SCAN single point, with a search for lower electronic states, in the DFT code, 23 runs (107 to 157 atoms): 35 to 78 s each on one H100.", "PBEsol stresses of the perfect crystal, for its lattice, in the DFT code (1 atoms): 6 s on 16 vCPUs (AMD EPYC).", "PBEsol single point, with a search for lower electronic states, in the DFT code, 9 runs (108 to 157 atoms): 24 to 27 s each on one H100.", "RPBE stresses of the perfect crystal, for its lattice, in the DFT code (1 atoms): 5 s on 16 vCPUs (AMD EPYC).", "RPBE single point, with a search for lower electronic states, in the DFT code, 9 runs (108 to 157 atoms): 25 to 35 s each on one H100.", "r²SCAN single point, with a search for lower electronic states, in the DFT code, 2 runs (108 to 156 atoms): 39 to 46 s each on one H200.", "PBEsol single point, with a search for lower electronic states, in the DFT code, 2 runs (108 to 156 atoms): 25 to 31 s each on one H200.", "RPBE single point, with a search for lower electronic states, in the DFT code, 2 runs (108 to 156 atoms): 25 to 37 s each on one H200.", "r²SCAN relaxations of forms, paths and saddles in the DFT code, 6 runs (107 to 108 atoms): 240 to 725 s each on 8 vCPUs (AMD EPYC, Intel Xeon).", "PBEsol single point, with a search for lower electronic states, in the DFT code, 3 runs (107 atoms): 286 to 472 s each on 8 vCPUs (AMD EPYC, AMD EPYC 9755, Intel Xeon).", "RPBE single point, with a search for lower electronic states, in the DFT code, 3 runs (107 atoms): 405 to 553 s each on 8 vCPUs (AMD EPYC 9755)."]}